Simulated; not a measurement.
{"material": "P-3m1 SbTe(0001) on F-43m GaP(110)", "family": "junctions of semiconductors and insulators", "design": {"substrate": "GaP", "film": "SbTe", "fit": 1}, "method": "Our DFT code. r²SCAN+rVV10 with PAW at 480 eV and a dipole correction, on two stoichiometric slabs that meet at one interface, in vacuum. A metal's slab is about 12 Å thick, and another's about 18 to 22 Å, or less in the densest crystals. The learned potential PET-MAD, with D3, thins the strained film, relaxes each slab's far face, and searches the placings of a few stored endings. It moves a magnetic metal, and some other magnets, only as a whole, and those thin as a usual metal does. For up to three pairs of endings, DFT then relaxes up to 6 Å on each side of the interface, with the rest of the film rigid, and the same atoms of each slab alone. The values are those of the pair with the highest work of separation less the cost of its two cuts, which is the potential's less what the bare slabs gain in DFT. Band edges are the unstrained bulk crystals' in HSE06, plus spin–orbit shifts from r²SCAN in VASP where an element is as heavy as Cu (in a magnet, only with Se, Br, Te or I). They are lined up by the atoms' potentials in each slab's middle, and followed to the interface along any field there. Where a metal's carriers enter r²SCAN's own bands, they are read just behind the relaxed atoms. The crystals were relaxed once beforehand in VASP's r²SCAN+rVV10, and PET-MAD ranked their faces.", "check_against_measurements": {"summary": "The valence offsets were compared with published measurements on 103 pairs, whatever face was measured, and the conduction offsets on 40, many of them derived from measured gaps. They were 0.91 and 0.93 eV off (root mean square). Half of the valence offsets were within 0.38 eV, but 19 missed by over 1 eV, and the worst by 3.9 eV. Sorted afterwards, those with a face that is said to be made neutral by a partly filled plane, or with a warning of a field, did no better than predicting no change, and those with a gap of over 6 eV were about 1.2 eV off. The work and the dipole are unchecked. About a fifth of the library was added after this comparison: most of its magnets, ordered alloys and semimetals, every crystal of over 24 atoms, and those with Pr, Nd or a noble gas.", "properties": {"valence offset": {"bar": "missed, with a mean error in a change of 0.92 eV, against a bar of 0.35 and 1.76 for predicting no change", "least_change_taken_as_resolved": "0.95 eV"}, "conduction offset": {"bar": "missed, with a mean error in a change of 0.70 eV, against a bar of 0.35 and 1.42 for predicting no change", "least_change_taken_as_resolved": "0.95 eV"}}}, "known_limit": "Our DFT code often warns that a k-mesh, which is shifted off Γ, lacks the crystal's symmetry. For 107 bulk crystals with that warning, the HSE06 gaps were within 0.1 eV of VASP's. Its effect on the slabs is untested.", "no_result": "The band edges of bulk SbTe couldn't be calculated, so no DFT was run on the interface. The electrons did not reach self-consistency.", "run_times": ["r²SCAN+rVV10 potentials and edges of a bulk crystal in our DFT code, 2 runs (2 to 12 atoms): 3 to 6 s each on 16 vCPUs (AMD EPYC).", "HSE06 band edges of a bulk crystal in our DFT code, 2 runs (2 to 12 atoms): 8 to 38 s each on 16 vCPUs (AMD EPYC, Intel Xeon).", "structure search with the learned potential PET-MAD and D3 (140 atoms): 469 s on 16 vCPUs (AMD EPYC)."]}